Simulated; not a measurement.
{"series": "On HfF₄(100) with one added HfF₄ unit, one Hf atom takes one CO after another", "what_changes": "their number", "about": "These values are gathered from the members' own records, and the series may have further members that aren't given here. A pair of members is compared in the methods that have both. The methods disagree on it if two put it in opposite orders, each by more than any stated margin, and it's otherwise too close to tell if one is within that margin. Signs are counted likewise. A percentage is null where the mean size is within the margin. Agreement between methods doesn't show that they're right.", "quantities": [{"quantity": "the energy to take up the last ligand, in eV", "methods_and_checks": ["A model of a step in thermal atomic layer etching. Materials and reagents are varied systematically, so this pair needn't be a known or workable etch. Each value is the energy of its equation's right side less the left, so a large positive one is a very unfavourable step. What isn't in square brackets is a gas. Each gas is the one written molecule, though some would condense or form dimers, as those of Al and Ga do strongly. Plane-wave PAW DFT, with no zero-point terms. Learned potentials proposed the structures, r²SCAN+rVV10 converged them, and any other method is a single point on those. RPBE has no dispersion term, so can put a state that dispersion binds, as it does a large adsorbed molecule, far too high. This sort of step hasn't been checked against measurements on surfaces. With two or more ligands on the atom, one search alone can miss a far lower form. "], "members": [{"member": "1", "note": "[surface] + CO → [Hf with 1 CO]. It starts from a rebuilt surface, 0.09 eV below the prepared one in r²SCAN+rVV10, in which the Hf atom has 6 F as neighbours. HSE06-D3(BJ), rev-vdW-DF2 and above all RPBE put the prepared surface below the rebuilt one, which shifts their values wherever only one side is rebuilt.", "r²SCAN+rVV10": -0.47, "HSE06-D3(BJ)": -0.6, "ωB97M-V": -0.36}, {"member": "2", "note": "[Hf with 1 CO] + CO → [Hf with 2 CO]. It starts from a rebuilt surface, 0.09 eV below the prepared one in r²SCAN+rVV10, in which the Hf atom has 6 F as neighbours. HSE06-D3(BJ), rev-vdW-DF2 and above all RPBE put the prepared surface below the rebuilt one, which shifts their values wherever only one side is rebuilt. With 2 CO, 1 of the surface's own F has gone to a new site, and that state's energy includes this, on which the methods can differ much.", "r²SCAN+rVV10": -0.5, "HSE06-D3(BJ)": -0.31, "rev-vdW-DF2": -0.28, "RPBE": 0.43, "ωB97M-V": -0.39}]}, {"quantity": "the energy for the atom to leave with its ligands, in eV", "methods_and_checks": ["A model of a step in thermal atomic layer etching. Materials and reagents are varied systematically, so this pair needn't be a known or workable etch. Each value is the energy of its equation's right side less the left, so a large positive one is a very unfavourable step. What isn't in square brackets is a gas. Each gas is the one written molecule, though some would condense or form dimers, as those of Al and Ga do strongly. Plane-wave PAW DFT, with no zero-point terms. Learned potentials proposed the structures, r²SCAN+rVV10 converged them, and any other method is a single point on those. RPBE has no dispersion term, so can put a state that dispersion binds, as it does a large adsorbed molecule, far too high. This sort of step hasn't been checked against measurements on surfaces. With two or more ligands on the atom, one search alone can miss a far lower form. "], "members": [{"member": "1", "note": "[Hf with 1 CO] → [vacancy] + HfF₄(CO). It starts from a rebuilt surface, 0.09 eV below the prepared one in r²SCAN+rVV10, in which the Hf atom has 6 F as neighbours. HSE06-D3(BJ), rev-vdW-DF2 and above all RPBE put the prepared surface below the rebuilt one, which shifts their values wherever only one side is rebuilt.", "r²SCAN+rVV10": 2.31, "HSE06-D3(BJ)": 1.9, "rev-vdW-DF2": 1.56, "RPBE": -0.09, "ωB97M-V": 2.31}, {"member": "2", "note": "[Hf with 2 CO] → [vacancy] + HfF₄(CO)₂. It starts from a rebuilt surface, 0.09 eV below the prepared one in r²SCAN+rVV10, in which the Hf atom has 6 F as neighbours. HSE06-D3(BJ), rev-vdW-DF2 and above all RPBE put the prepared surface below the rebuilt one, which shifts their values wherever only one side is rebuilt. With 2 CO, 1 of the surface's own F has gone to a new site, and that state's energy includes this, on which the methods can differ much.", "r²SCAN+rVV10": 2.52, "HSE06-D3(BJ)": 1.97, "rev-vdW-DF2": 1.62, "RPBE": -0.56, "ωB97M-V": 2.46}], "agreement": {"margin": 0.03, "all methods but RPBE": {"on_each_member's_sign": {"agree": 2, "disagree": 0}, "on_each_pair's_order": {"agree": 1, "disagree": 0}}, "all methods": {"on_each_member's_sign": {"agree": 0, "disagree": 2}, "on_each_pair's_order": {"agree": 0, "disagree": 1}}, "HSE06-D3(BJ) against r²SCAN+rVV10": {"on_each_member's_sign": {"agree": 2, "disagree": 0}, "on_each_pair's_order": {"agree": 1, "disagree": 0}, "mean_difference": -0.48, "mean_absolute_difference_as_percent_of_the_mean_size": 19.9, "mean_absolute_difference_in_changes_between_members_as_percent_of_their_mean_size": 66.7}, "rev-vdW-DF2 against r²SCAN+rVV10": {"on_each_member's_sign": {"agree": 2, "disagree": 0}, "on_each_pair's_order": {"agree": 1, "disagree": 0}, "mean_difference": -0.825, "mean_absolute_difference_as_percent_of_the_mean_size": 34.2, "mean_absolute_difference_in_changes_between_members_as_percent_of_their_mean_size": 71.4}, "ωB97M-V against r²SCAN+rVV10": {"on_each_member's_sign": {"agree": 2, "disagree": 0}, "on_each_pair's_order": {"agree": 1, "disagree": 0}, "mean_difference": -0.03, "mean_absolute_difference_as_percent_of_the_mean_size": 1.2, "mean_absolute_difference_in_changes_between_members_as_percent_of_their_mean_size": 28.6}, "RPBE against r²SCAN+rVV10": {"on_each_member's_sign": {"agree": 0, "disagree": 2}, "on_each_pair's_order": {"agree": 0, "disagree": 1}, "mean_difference": -2.74, "mean_absolute_difference_as_percent_of_the_mean_size": 113.5, "mean_absolute_difference_in_changes_between_members_as_percent_of_their_mean_size": 323.8}}}, {"quantity": "the energy of the whole removal from this site, in eV", "methods_and_checks": ["A model of a step in thermal atomic layer etching. Materials and reagents are varied systematically, so this pair needn't be a known or workable etch. Each value is the energy of its equation's right side less the left, so a large positive one is a very unfavourable step. What isn't in square brackets is a gas. Each gas is the one written molecule, though some would condense or form dimers, as those of Al and Ga do strongly. Plane-wave PAW DFT, with no zero-point terms. Learned potentials proposed the structures, r²SCAN+rVV10 converged them, and any other method is a single point on those. RPBE has no dispersion term, so can put a state that dispersion binds, as it does a large adsorbed molecule, far too high. This sort of step hasn't been checked against measurements on surfaces. With two or more ligands on the atom, one search alone can miss a far lower form. "], "members": [{"member": "1", "note": "[surface] + CO → [vacancy] + HfF₄(CO). It starts from a rebuilt surface, 0.09 eV below the prepared one in r²SCAN+rVV10, in which the Hf atom has 6 F as neighbours. HSE06-D3(BJ), rev-vdW-DF2 and above all RPBE put the prepared surface below the rebuilt one, which shifts their values wherever only one side is rebuilt.", "r²SCAN+rVV10": 1.85, "HSE06-D3(BJ)": 1.3, "RPBE": -0.9, "ωB97M-V": 1.95}, {"member": "2", "note": "[surface] + 2 CO → [vacancy] + HfF₄(CO)₂. It starts from a rebuilt surface, 0.09 eV below the prepared one in r²SCAN+rVV10, in which the Hf atom has 6 F as neighbours. HSE06-D3(BJ), rev-vdW-DF2 and above all RPBE put the prepared surface below the rebuilt one, which shifts their values wherever only one side is rebuilt.", "r²SCAN+rVV10": 1.55, "HSE06-D3(BJ)": 1.06, "ωB97M-V": 1.71}]}, {"quantity": "the energy of the whole removal from the bulk crystal, in eV", "methods_and_checks": ["A model of a step in thermal atomic layer etching. Materials and reagents are varied systematically, so this pair needn't be a known or workable etch. Each value is the energy of its equation's right side less the left, so a large positive one is a very unfavourable step. What isn't in square brackets is a gas. Each gas is the one written molecule, though some would condense or form dimers, as those of Al and Ga do strongly. Plane-wave PAW DFT, with no zero-point terms. Learned potentials proposed the structures, r²SCAN+rVV10 converged them, and any other method is a single point on those. RPBE has no dispersion term, so can put a state that dispersion binds, as it does a large adsorbed molecule, far too high. This sort of step hasn't been checked against measurements on surfaces. With two or more ligands on the atom, one search alone can miss a far lower form. "], "members": [{"member": "1", "note": "[Hf's share of the crystal] + CO → HfF₄(CO).", "r²SCAN+rVV10": 2.36, "HSE06-D3(BJ)": 2.07, "rev-vdW-DF2": 1.69, "RPBE": 0.37, "ωB97M-V": 2.46}, {"member": "2", "note": "[Hf's share of the crystal] + 2 CO → HfF₄(CO)₂.", "r²SCAN+rVV10": 2.07, "HSE06-D3(BJ)": 1.83, "rev-vdW-DF2": 1.48, "RPBE": 0.33, "ωB97M-V": 2.21}], "agreement": {"margin": 0.03, "all methods but RPBE": {"on_each_member's_sign": {"agree": 2, "disagree": 0}, "on_each_pair's_order": {"agree": 1, "disagree": 0}}, "all methods": {"on_each_member's_sign": {"agree": 2, "disagree": 0}, "on_each_pair's_order": {"agree": 1, "disagree": 0}}, "HSE06-D3(BJ) against r²SCAN+rVV10": {"on_each_member's_sign": {"agree": 2, "disagree": 0}, "on_each_pair's_order": {"agree": 1, "disagree": 0}, "mean_difference": -0.265, "mean_absolute_difference_as_percent_of_the_mean_size": 12.0, "mean_absolute_difference_in_changes_between_members_as_percent_of_their_mean_size": 17.2}, "rev-vdW-DF2 against r²SCAN+rVV10": {"on_each_member's_sign": {"agree": 2, "disagree": 0}, "on_each_pair's_order": {"agree": 1, "disagree": 0}, "mean_difference": -0.63, "mean_absolute_difference_as_percent_of_the_mean_size": 28.4, "mean_absolute_difference_in_changes_between_members_as_percent_of_their_mean_size": 27.6}, "ωB97M-V against r²SCAN+rVV10": {"on_each_member's_sign": {"agree": 2, "disagree": 0}, "on_each_pair's_order": {"agree": 1, "disagree": 0}, "mean_difference": 0.12, "mean_absolute_difference_as_percent_of_the_mean_size": 5.4, "mean_absolute_difference_in_changes_between_members_as_percent_of_their_mean_size": 13.8}, "RPBE against r²SCAN+rVV10": {"on_each_member's_sign": {"agree": 2, "disagree": 0}, "on_each_pair's_order": {"agree": 1, "disagree": 0}, "mean_difference": -1.86, "mean_absolute_difference_as_percent_of_the_mean_size": 84.2, "mean_absolute_difference_in_changes_between_members_as_percent_of_their_mean_size": 86.2}}}]}